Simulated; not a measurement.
{"formula": "W2Mo5", "space_group": "C2/m", "property": "plasma frequency and Fermi velocity", "method": {"name": "r²SCAN", "program": "The DFT code and BoltzTraP2 26.3.1", "known_error": "In our tests on 28 metals, its plasma frequencies missed the measured ones by 13% in the median and were mostly too high, most of all in the magnets Fe and FeSn, at 1.7 and 2.6 times the measured."}, "notes": ["The sums over the Fermi surface are at 300 K, without spin–orbit coupling. The plasma frequency is Drude's, unscreened. All electrons are taken to have one mean free path λ, which isn't calculated. Correlations that make electrons heavier are left out."], "caution": "Some of these results are doubtful; see the notes after them.", "structure": {"cell": {"a": 9.981, "b": 3.156, "c": 7.057, "beta": 98.18}, "sites": [["W", "4i", 0.4284, 0, 0.2858], ["Mo", "2a", 0, 0, 0], ["Mo", "4i", 0.1427, 0, 0.4281], ["Mo", "4i", 0.2858, 0, 0.8572]], "relaxed_in": "r²SCAN", "starting_structure": "a guess, made by putting other elements into another crystal's structure, and relaxing or resizing it with learned potentials"}, "values": {"plasma_frequency_eV": 7.45, "rms_fermi_velocity_1e5_m_per_s": 8.23, "resistivity_times_mean_free_path_1e-16_ohm_m2": 7.79, "lowest_plasma_frequency_eV": 7.29, "highest_plasma_frequency_eV": 7.55, "resistivity_times_mean_free_path_along_best_axis_1e-16_ohm_m2": 7.62, "resistivity_times_mean_free_path_along_worst_axis_1e-16_ohm_m2": 8.08}, "ground_state": {"method": "r²SCAN", "program": "dft", "energy_above_hull_meV_per_atom": 3, "magnetic_order": "none"}, "notes_on_the_results": {"notes": ["The plasma frequency is 7.55 eV along b, 7.51 at 3° from a and 7.29 at 3° from the normal to the ab plane, with a root mean square of 7.45. On their own k-mesh, these sums have 0.49 states per eV and atom at the Fermi level.", "The resistivity times λ is 7.62 × 10⁻¹⁶ Ω m² along a, 7.69 along b and 8.08 normal to the ab plane, with a harmonic mean of 7.79.", "A check of the slopes at some points suggests that the interpolation makes the plasma frequency about 4% too low."]}, "run_times": {"this_property": ["r²SCAN single point with band energies, 18 runs (7 atoms, 432 k-points): from 10 s (bands at 208 k-points) to 24 s (bands at 1,403 k-points) on 16 vCPUs (AMD EPYC), summing to 5.0 min.", "BoltzTraP2, band interpolation and Boltzmann transport, 3 runs (7 atoms, 8 bands): from 13 s (208 irreducible k-points) to 28 s (1,403 irreducible k-points) on 4 vCPUs (AMD EPYC), summing to 57 s.", "BoltzTraP2, band interpolation and Boltzmann transport, 2 runs (7 atoms, 8 bands): 58 s (4,237 irreducible k-points) and 6.5 min (12,232 irreducible k-points) on 32 vCPUs.", "Together these used 5.4 vCPU-hours."]}}